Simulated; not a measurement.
{"series": "Wet etching of SiH₂(SiH₃)–F, with 3 further water molecules", "what_changes": "the etchant", "about": "These values are gathered from the members' own records, and the series may have further members that aren't given here. A pair of members is compared in the methods that have both. The methods disagree on it if two put it in opposite orders, each by more than any stated margin, and it's otherwise too close to tell if one is within that margin. Signs are counted likewise. A percentage is null where the mean size is within the margin. Agreement between methods doesn't show that they're right.", "quantities": [{"quantity": "the free-energy barrier at 25 °C, in kJ/mol, as the largest rise from the separate reactants, their complex or an intermediate", "methods_and_checks": ["Each cluster is a free molecule, whose name gives the bond that breaks after a dash, or as atoms 1 and 2 of its SMILES, and one step's rate isn't a film's etch rate. The functionals' values are def2-TZVPD single points by PySCF 2.15.1, in SMD water unless another continuum is named, on B3LYP-D4's structures, which a learned potential proposed, and with B3LYP-D4's vibrations. Any CCSD(T) is Psi4 1.11's DLPNO, with MP2's correction to the basis limit and ωB97M-V's solvation. The separate reactants are the cluster alone, and the etchant with its waters, each at 1 mol/L but for water, which is pure. Every method's barrier is along the path whose top is the lowest found by ωB97M-V, though it may start from a minimum beside that path, and every method's highest free energy is on that same path, which needn't be the lowest by the other methods. These calculations missed their check against measurements. ωB97M-V's barriers are 13 kJ/mol (17%) off on average for molecules in water, and order 49 of 53 clearly different pairs rightly, but its differences are about as far off as the measured ones are large. Against films' etch rates it's 27 kJ/mol (30%) off for Si, Ge and their compounds, and 44 (54%) too low for metals' oxides. It orders only 24 of 35 clear pairs of films rightly, and wrongly makes nitride faster than silica in dilute HF, and Ge slower than Si in H₂O₂.", {"for": ["OH⁻", "H₃O⁺ (hydrolysis)", "water, helped by HF"], "about": "Water's own path also runs in such a bath, so a barrier above water's doesn't mean that this etchant slows the step."}, {"for": ["H₃O⁺ (hydrolysis)"], "about": "H₃O⁺ has to stay beside the bond, and one of its own few waters attacks, so its barrier is probably higher than in a bath. "}], "members": [{"member": "water", "note": "Associative.", "ωB97M-V": 66.5, "PBE0-D3(BJ)": 60.1, "r²SCAN-D4": 53.5, "LC-ωPBE-D3(BJ)": 62.0, "CCSD(T)": 83.5, "ωB97M-V in C-PCM": 75.9}, {"member": "OH⁻", "note": "Associative. Its record lists a doubt.", "ωB97M-V": 34.5, "PBE0-D3(BJ)": 35.0, "r²SCAN-D4": 32.9, "LC-ωPBE-D3(BJ)": 36.7, "CCSD(T)": 35.8, "ωB97M-V in C-PCM": 40.7}, {"member": "H₃O⁺ (hydrolysis)", "note": "Associative.", "PBE0-D3(BJ)": 71.3, "r²SCAN-D4": 70.8, "LC-ωPBE-D3(BJ)": 69.0, "CCSD(T)": 82.2, "ωB97M-V in C-PCM": 77.5}, {"member": "water, helped by HF", "note": "Associative.", "ωB97M-V": 59.1, "PBE0-D3(BJ)": 59.0, "r²SCAN-D4": 54.8, "LC-ωPBE-D3(BJ)": 56.8, "ωB97M-V in C-PCM": 67.3}]}, {"quantity": "the path's highest free energy above the separate reactants at 25 °C, in kJ/mol", "methods_and_checks": ["Each cluster is a free molecule, whose name gives the bond that breaks after a dash, or as atoms 1 and 2 of its SMILES, and one step's rate isn't a film's etch rate. The functionals' values are def2-TZVPD single points by PySCF 2.15.1, in SMD water unless another continuum is named, on B3LYP-D4's structures, which a learned potential proposed, and with B3LYP-D4's vibrations. Any CCSD(T) is Psi4 1.11's DLPNO, with MP2's correction to the basis limit and ωB97M-V's solvation. The separate reactants are the cluster alone, and the etchant with its waters, each at 1 mol/L but for water, which is pure. Every method's barrier is along the path whose top is the lowest found by ωB97M-V, though it may start from a minimum beside that path, and every method's highest free energy is on that same path, which needn't be the lowest by the other methods. These calculations missed their check against measurements. ωB97M-V's barriers are 13 kJ/mol (17%) off on average for molecules in water, and order 49 of 53 clearly different pairs rightly, but its differences are about as far off as the measured ones are large. Against films' etch rates it's 27 kJ/mol (30%) off for Si, Ge and their compounds, and 44 (54%) too low for metals' oxides. It orders only 24 of 35 clear pairs of films rightly, and wrongly makes nitride faster than silica in dilute HF, and Ge slower than Si in H₂O₂.", {"for": ["OH⁻", "H₃O⁺ (hydrolysis)", "water, helped by HF"], "about": "Water's own path also runs in such a bath, so a barrier above water's doesn't mean that this etchant slows the step."}, {"for": ["H₃O⁺ (hydrolysis)"], "about": "H₃O⁺ has to stay beside the bond, and one of its own few waters attacks, so its barrier is probably higher than in a bath. "}], "members": [{"member": "water", "ωB97M-V": 66.5, "PBE0-D3(BJ)": 60.1, "r²SCAN-D4": 53.5, "LC-ωPBE-D3(BJ)": 62.0, "CCSD(T)": 83.5, "ωB97M-V in C-PCM": 75.9}, {"member": "OH⁻", "ωB97M-V": 34.5, "PBE0-D3(BJ)": 35.0, "r²SCAN-D4": 32.9, "LC-ωPBE-D3(BJ)": 36.7, "CCSD(T)": 35.8, "ωB97M-V in C-PCM": 40.7}, {"member": "H₃O⁺ (hydrolysis)", "PBE0-D3(BJ)": 71.3, "r²SCAN-D4": 70.8, "LC-ωPBE-D3(BJ)": 69.0, "CCSD(T)": 82.2, "ωB97M-V in C-PCM": 77.5}, {"member": "water, helped by HF", "ωB97M-V": 59.1, "PBE0-D3(BJ)": 59.0, "r²SCAN-D4": 54.8, "LC-ωPBE-D3(BJ)": 56.8, "ωB97M-V in C-PCM": 67.3}]}]}